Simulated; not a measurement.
{"material": "R-3 BaSnF₆(01-12) on P4₁2₁2 TeO₂(100)", "family": "junctions of semiconductors and insulators", "design": {"substrate": "TeO2", "film": "BaSnF6", "fit": 1}, "method": "One abrupt interface between two stoichiometric slabs in vacuum, at 0 K, with the film strained to the substrate. Indices are on the axes of each space group's standard setting. Each crystal was relaxed beforehand in r²SCAN+rVV10 in VASP. The learned potential PET-MAD ranked its faces and endings, and with D3 chose the arrangement, and but for magnetic metals and some other magnets set the film's thinning and inner displacements and each slab's far face, which DFT holds as they are. r²SCAN+rVV10 in our DFT code (PAW, 480 eV, dipole correction) relaxed up to 6 Å on each side of the interface, and the same atoms of each slab alone, for up to three pairs of endings. The values are those of the pair with the highest work of separation less the cost of its two cuts, which is the potential's less what the bare slabs gain in DFT. Band edges are those of the unstrained bulk crystals in HSE06, plus any spin–orbit shift from r²SCAN in VASP, lined up by the atoms' potentials in each slab's middle, and followed to the interface along any field there.", "check_against_measurements": {"summary": "The valence offsets were compared with published measurements on 103 pairs, whatever face was measured, and the conduction offsets on 40, many of them derived from measured gaps. They were 0.91 and 0.93 eV off (root mean square). Half of the valence offsets were within 0.38 eV, but 19 missed by over 1 eV, and the worst by 3.9 eV. Sorted afterwards, those with a face that is said to be made neutral by a partly filled plane, or with a warning of a field, did no better than predicting no change, and those with a gap of over 6 eV were about 1.2 eV off. The work and the dipole are unchecked. About a fifth of the library was added after this comparison: most of its magnets, ordered alloys and semimetals, every crystal of over 24 atoms, and those with Pr, Nd or a noble gas.", "properties": {"valence offset": {"bar": "missed, with a mean error in a change of 0.92 eV, against a bar of 0.35 and 1.76 for predicting no change", "least_change_taken_as_resolved": "0.95 eV"}, "conduction offset": {"bar": "missed, with a mean error in a change of 0.70 eV, against a bar of 0.35 and 1.42 for predicting no change", "least_change_taken_as_resolved": "0.95 eV"}}}, "warnings": ["Nothing tests how far the two crystals would react in time, or whether this interface could be grown. Other faces, endings or oxygen contents can give very different values."], "caution": "Some of these results are doubtful; see the notes after them.", "substrate": {"formula": "TeO2", "space_group": "P4_12_12", "lattice_lengths_A": [4.776, 4.776, 7.6], "face": "(100)", "cells_in_the_ending": 1, "outer_planes_before_relaxing": "Te, O at 0.5 Å, O₂ at 1.1 Å, O at 1.6 Å (the cut goes through a plane of Te₂, and leaves it partly filled, with Te)", "on_the_relaxed_bare_face": "each element's outermost atom lies at a depth of 0.0 Å for Te and 0.2 Å for O", "hse06_gap_eV": 4.13, "r2scan_rvv10_gap_without_spin_orbit_coupling_eV": 3.46, "spin_orbit_coupling_included": true, "bare_ionisation_energy_eV": 6.53, "bare_electron_affinity_eV": 2.41}, "film": {"formula": "BaSnF6", "space_group": "R-3", "lattice_lengths_A": [7.32, 7.32, 7.318], "face": "(01-12)", "cells_in_the_ending": 1, "outer_planes_before_relaxing": "F, F at 0.9 Å, F at 1.3 Å, BaSn at 1.8 Å", "on_the_relaxed_bare_face": "each element's outermost atom lies at a depth of 0.0 Å for F, 1.7 Å for Sn and 2.0 Å for Ba", "note": "The lattice lengths are the unstrained crystal's, and the bare levels the strained film's.", "hse06_gap_eV": 7.75, "r2scan_rvv10_gap_without_spin_orbit_coupling_eV": 6.27, "spin_orbit_coupling_included": true, "bare_ionisation_energy_eV": 11.01, "bare_electron_affinity_eV": 3.26}, "fit": "1 cell of BaSnF₆(01-12) on 1 of TeO₂(100), with [01-1-1] along [010], in 36.3 Å² and 96 atoms; the film is strained by +3.8% and −2.1% in the plane and +0.3% along its normal", "values": {"valence_offset_eV": -3.9, "conduction_offset_eV": -0.27, "work_of_separation_J_per_m2": 0.46, "shortest_distance_across_A": 2.48, "interface_dipole_eV": 0.58, "alignment": "staggered (type II), with the lower conduction edge in BaSnF₆ and the higher valence edge in TeO₂"}, "standard_errors": {}, "definitions": {"valence_offset_eV": "The film's valence edge less the substrate's.", "conduction_offset_eV": "The film's conduction edge less the substrate's.", "work_of_separation_J_per_m2": "The energy to part the interface into two relaxed slabs, with the film still strained.", "shortest_distance_across_A": "The shortest distance between an atom of the substrate and one of the film.", "interface_dipole_eV": "How far joining raises the film's levels against the substrate's, from where a common vacuum level puts them."}, "search": ["the learned potential PET-MAD, with D3's dispersion, relaxed 32 placings, and has a work of separation of 0.49 J/m² for this one", "TeO₂ ends, before relaxing and in one cell of its face, in Te, O at 0.5 Å, O₂ at 1.1 Å, O at 1.6 Å (the cut goes through a plane of Te₂, and leaves it partly filled, with Te)", "BaSnF₆ ends, before relaxing and in one cell of its face, in F, F at 0.9 Å, F at 1.3 Å, BaSn at 1.8 Å"], "other_endings": [], "bonding": "shortest distance across 2.48 Å (F–Te, the film's atom first); contacts within 1.17 times their covalent radii and 0.7 Å of both atoms' shortest: Ba–O 2.8 per nm² at 2.84 Å", "structure": {"cell_A": [[4.776, 0.0, 0.0], [0.0, 7.6, 0.0], [0.0, 0.0, 53.76]], "symbols": "Te O O O O Te Te O O O O Te Te O O O O Te Te O O O O Te Te O O O O Te Te O O O O Te Te O O O O Te Te O O O O Te F F F Ba Sn F F F F F F Ba Sn F F F F F F Ba Sn F F F F F F Ba Sn F F F F F F Ba Sn F F F F F F Ba Sn F F F", "substrate_atoms": 48, "positions_from_the_learned_potential_A": [[4.68, 7.51, 7.4], [3.18, 6.4, 7.57], [1.65, 4.14, 8.37], [4.06, 1.51, 8.13], [0.88, 6.99, 8.96], [2.24, 5.55, 9.35], [2.48, 2.03, 9.61], [3.62, 3.41, 10.19], [0.72, 5.25, 10.79], [3.12, 0.58, 10.7], [1.24, 2.41, 11.25], [0.12, 3.82, 11.86], [4.64, 0.01, 12.02], [3.52, 6.19, 12.57], [1.73, 4.29, 13.12], [4.12, 1.41, 13.19], [1.16, 7.11, 13.69], [2.28, 5.7, 14.24], [2.5, 1.9, 14.46], [3.62, 3.31, 15.01], [0.66, 5.21, 15.5], [3.04, 0.49, 15.58], [1.23, 2.39, 16.08], [0.11, 3.8, 16.63], [4.67, 0.0, 16.85], [3.54, 6.19, 17.39], [1.73, 4.29, 17.89], [4.12, 1.41, 17.97], [1.16, 7.11, 18.47], [2.28, 5.7, 19.02], [2.5, 1.9, 19.23], [3.62, 3.31, 19.78], [0.66, 5.21, 20.28], [3.04, 0.49, 20.36], [1.17, 2.3, 20.82], [0.18, 3.79, 21.43], [4.61, 0.04, 21.72], [3.59, 6.12, 22.17], [1.97, 4.21, 22.38], [3.94, 1.29, 22.98], [1.24, 7.05, 23.25], [2.29, 5.54, 23.71], [2.31, 1.52, 24.4], [3.25, 3.18, 24.86], [0.53, 4.72, 24.43], [2.97, 0.35, 25.61], [0.9, 2.23, 26.05], [4.7, 3.83, 25.97], [1.7, 0.65, 46.36], [4.63, 2.56, 45.29], [4.3, 7.01, 45.11], [3.15, 4.69, 44.4], [0.78, 0.9, 44.7], [2.22, 2.1, 43.97], [1.84, 7.05, 43.76], [0.84, 4.4, 43.16], [0.02, 1.17, 42.86], [3.98, 6.19, 42.16], [3.42, 3.57, 41.87], [2.52, 0.88, 41.43], [0.16, 4.7, 41.3], [1.7, 5.8, 40.79], [1.08, 3.18, 40.45], [0.22, 0.48, 39.97], [4.23, 5.09, 39.5], [3.38, 2.39, 39.02], [2.77, 7.39, 38.68], [1.93, 4.68, 38.15], [4.32, 0.89, 38.15], [1.1, 1.98, 37.61], [0.48, 6.98, 37.27], [4.4, 4.28, 36.79], [3.64, 1.29, 36.32], [2.78, 6.19, 35.85], [2.17, 3.59, 35.5], [1.33, 0.88, 34.97], [3.72, 4.69, 34.97], [0.5, 5.78, 34.43], [4.66, 3.18, 34.09], [3.8, 0.48, 33.62], [3.04, 5.09, 33.14], [2.2, 2.37, 32.57], [1.59, 7.34, 32.3], [0.72, 4.66, 31.86], [3.14, 0.83, 31.77], [4.65, 1.93, 31.16], [4.07, 6.9, 30.93], [3.16, 4.24, 30.5], [2.45, 1.14, 29.91], [1.58, 6.17, 29.44], [0.91, 3.57, 29.09], [0.18, 0.78, 28.54], [2.54, 4.63, 28.68], [4.01, 5.83, 28.21], [3.3, 2.91, 28.0], [1.9, 4.99, 26.84]], "relaxed_positions_A": [[4.68, 7.51, 7.4], [3.18, 6.4, 7.57], [1.65, 4.14, 8.37], [4.06, 1.51, 8.13], [0.88, 6.99, 8.96], [2.24, 5.55, 9.35], [2.48, 2.03, 9.61], [3.62, 3.41, 10.19], [0.72, 5.25, 10.79], [3.12, 0.58, 10.7], [1.24, 2.41, 11.25], [0.12, 3.82, 11.86], [4.64, 0.01, 12.02], [3.52, 6.19, 12.57], [1.73, 4.29, 13.12], [4.12, 1.41, 13.19], [1.16, 7.11, 13.69], [2.28, 5.7, 14.24], [2.5, 1.9, 14.46], [3.62, 3.31, 15.01], [0.66, 5.21, 15.5], [3.04, 0.49, 15.58], [1.23, 2.39, 16.08], [0.11, 3.8, 16.63], [4.67, 0.0, 16.85], [3.54, 6.19, 17.39], [1.73, 4.29, 17.89], [4.12, 1.41, 17.97], [1.16, 7.11, 18.47], [2.28, 5.7, 19.02], [2.5, 1.9, 19.23], [3.62, 3.31, 19.78], [0.66, 5.21, 20.28], [3.04, 0.49, 20.36], [1.17, 2.3, 20.83], [0.17, 3.79, 21.42], [4.6, 0.04, 21.68], [3.62, 6.12, 22.16], [1.95, 4.23, 22.39], [3.94, 1.27, 22.97], [1.28, 7.08, 23.22], [2.3, 5.55, 23.68], [2.37, 1.5, 24.33], [3.3, 3.17, 24.78], [0.54, 4.79, 24.44], [3.0, 0.39, 25.61], [0.91, 2.3, 26.06], [4.68, 3.86, 25.93], [1.68, 0.66, 46.28], [4.61, 2.57, 45.21], [4.28, 7.02, 45.03], [3.13, 4.7, 44.32], [0.76, 0.91, 44.62], [2.2, 2.11, 43.89], [1.82, 7.06, 43.68], [0.82, 4.41, 43.08], [0.01, 1.18, 42.78], [3.96, 6.2, 42.08], [3.4, 3.58, 41.8], [2.5, 0.89, 41.35], [0.14, 4.71, 41.22], [1.69, 5.81, 40.71], [1.06, 3.19, 40.37], [0.21, 0.49, 39.89], [4.22, 5.1, 39.42], [3.36, 2.4, 38.95], [2.75, 7.4, 38.6], [1.91, 4.69, 38.07], [4.3, 0.9, 38.07], [1.08, 1.99, 37.53], [0.46, 6.99, 37.19], [4.39, 4.29, 36.72], [3.62, 1.3, 36.24], [2.76, 6.2, 35.77], [2.15, 3.6, 35.43], [1.31, 0.89, 34.89], [3.7, 4.7, 34.89], [0.48, 5.79, 34.36], [4.64, 3.19, 34.02], [3.79, 0.49, 33.54], [3.02, 5.1, 33.07], [2.18, 2.37, 32.51], [1.58, 7.36, 32.26], [0.7, 4.67, 31.75], [3.12, 0.84, 31.69], [4.64, 1.94, 31.11], [4.05, 6.9, 30.9], [3.13, 4.24, 30.46], [2.44, 1.14, 29.84], [1.57, 6.19, 29.43], [0.91, 3.6, 29.06], [0.21, 0.82, 28.38], [2.53, 4.66, 28.64], [4.0, 5.89, 28.21], [3.28, 2.93, 27.99], [1.88, 5.07, 26.83]], "largest_force_eV_per_A": 0.204}, "notes_on_the_results": {"warnings": ["TeO₂'s bare levels, and so the dipole, are those of its partly filled plane, and may be far from a real surface's. So may the line-up, where the crystals hardly bond.", "In the slab of BaSnF₆, the elements' potentials have shifted from the bulk's by amounts that differ by 0.25 eV, and their mean places its edges."]}, "run_times": ["structure search with the learned potential PET-MAD and D3 (96 atoms): 344 s on 16 vCPUs (Intel Xeon).", "r²SCAN+rVV10 potentials and edges of a bulk crystal in our DFT code, 2 runs (8 to 12 atoms): 5 to 6 s each on 16 vCPUs (AMD EPYC).", "HSE06 band edges of a bulk crystal in our DFT code, 2 runs (8 to 12 atoms): 8 to 10 s each on 16 vCPUs (AMD EPYC).", "r²SCAN+rVV10 relaxation of a slab in our DFT code, 3 runs (48 to 96 atoms): 42 to 1,471 s each on 16 vCPUs (Intel Xeon).", "r²SCAN+rVV10 single point of a slab in our DFT code, 3 runs (48 to 96 atoms): 36 to 135 s each on 16 vCPUs (Intel Xeon)."]}